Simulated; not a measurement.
{"subject": "A substitution in water: the Si–O bond of Si(OH)₃–OH, attacked in water by OH⁻, with 6 further water molecules", "context": "The molecule can be a dissolved product of etching. The etchant is met in TMAH, KOH and ammonia baths. Clusters and etchants are crossed systematically, so this needn't be a workable etch, and one step's rate isn't a film's etch rate.", "cluster_smiles": "O[Si:1](O)(O)[OH:2]", "etchant_smiles": "[OH-:3]", "numbered_atoms": "1 is the centre, 2 leaves it, and 3 or an atom like it attacks. Protons on N, O, S and halogens are free to move, so the names are of the starting forms.", "total_charge": -1, "method": {"search": "A learned potential (OrbMol-v2), with a correction for the solvent that we fitted to DFT, searched at random for the complexes, intermediates and saddles, with protons passing directly or by way of the other molecules. It kept only paths on which the named etchant breaks the named bond, though a water may bind the centre too, and which leave the cluster's other bonds whole. So an attack by another of the molecules, on another bond or on a capping group may be faster. Most of that search ran on a quicker network that we taught to copy the potential, which then refined the lowest. All structures are closed shells, so no path by way of radicals, or of the solid's own electrons and holes, was searched.", "structures_and_vibrations": "B3LYP-D4 in PySCF, in a C-PCM continuum of water with SMD's radii (but at least 2 Å for metals), then converged the lowest candidates, followed each saddle downhill to both its ends by relaxations in short steps, and gave the vibrations, by differences of its forces. Its basis is def2-SVP on H to F, and def2-TZVP on heavier atoms without the main groups' f functions, with diffuse functions on N, chalcogens and halogens. Every structure, vibration and energy here is from DFT or beyond. ", "energies": "Final energies are single points by PySCF, in the def2-TZVPD basis with density fitting, in SMD's continuum of water at 25 °C, with SMD18's radii for Br and I and at least 2 Å for each metal. Elements past Kr have def2's scalar-relativistic core potentials, and there is no other relativity, no spin–orbit coupling and no counterpoise correction. The second continuum is C-PCM, with 1.2 times the van der Waals radii (1.32 Å for H, and at least 2.4 Å for metals) and no surface tensions. The values in a vacuum are on the same structures. There most ions with two or more negative charges don't bind their last electrons, which only the basis holds in.", "charges_and_bond_orders": "Charges, Wiberg's bond orders (both in intrinsic atomic orbitals) and frontier levels are ωB97M-V's in SMD. Atoms are numbered by their lines in that point's own structure, and angles are in degrees.", "free_energies": "A free energy adds to each method's energy the zero-point and thermal terms of a rigid rotor and harmonic oscillator, with Grimme's free-rotor entropy for soft modes, at 1 mol/L. Each state is the lowest arrangement that was found for it, with no symmetry number or entropy of conformers, so values are for one bond. Changes of conformer and of hydrogen bonds, the moves of protons away from an intermediate's centre or within the reactants' and products' complexes, and a metal's uptake of water are all taken to be fast.", "barriers_and_rates": "The barrier is the largest rise in free energy along the path, from the separate reactants, their complex, or any intermediate that is reached before that rise's top. B3LYP-D4, with estimated thermal terms, judges which minima off the path are so reached. But where such a minimum seemed deep enough to raise the barrier, and its way in lay within about 30 kJ/mol of that top, ωB97M-V at 25 °C settles it for all methods. Every method's barrier is along the path that is lowest by ωB97M-V, which needn't be its own lowest. Rates are Eyring's, with no tunnelling or recrossing. The continuum is that of pure water at 25 °C at every temperature, which is a rough stand-in for a hot or concentrated bath, and its own entropy is counted in the energy. Bringing molecules together costs a gas's entropy here, so a barrier from the separate reactants probably grows too fast with temperature, by roughly 15 kJ/mol in 100 K, and these rates give no reliable activation energy."}, "known_errors": "These calculations missed their check against measurements, in every method. On 31 measured rates of molecules in water, ωB97M-V's barriers are 13 kJ/mol (17%) off on average, which is over a hundredfold in rate. It orders 49 of 53 clearly different pairs of molecules' rates rightly, but its differences are about as far off as the measured ones are large. Against 19 etch rates of Si, Ge and their compounds, each taken as one site's barrier, it's 27 kJ/mol (30%) off, and orders only 16 of 21 clear pairs rightly, so it doesn't predict selectivities. Its 22 activation energies are 30 kJ/mol (51%) too low on average. No molecule tested an oxidation, fluoride's attack on Si, or any bond of Si or Ge but Si–O, and nothing tested HfO₂, ZrO₂, a low-k film or any III–V compound but AlN. For Si–O bonds, ωB97M-V's barriers are 13 kJ/mol (19%) too high on average for four methylsiloxanes with H₃O⁺ and OH⁻, but 30 (30%) too low against six etch rates of silica. Water's own path also runs in such a bath, so a barrier above water's doesn't mean that this etchant slows the step. In our own tests, three new searches in place of the one, with an earlier and less thorough way of following them up, moved 102 barriers by 4 kJ/mol (6%) on average, 13 of them by over 10, and by at most 26. Converging and vibrating the structures again in a triple-zeta basis on every atom moved 21 smaller cases' barriers by 1.2 kJ/mol (1.4%) on average, and by at most 4. The forces leave out the grid's response. Adding it, on a finer grid, moved 34 structures' free energies by 0.3 kJ/mol on average (0.4% of a typical barrier), and by at most 3.", "separate_reactants": {"about": "The zero of every level is the cluster alone at 1 mol/L, and the etchant together with its waters at 1 mol/L, each in the continuum. The etchant's waters are arranged as in a further search, for forms with fewer hydrogen bonds, whose softer vibrations lower the free energy. ", "cluster": {"centre": "Si2", "centre's_charge": 1.97, "centre's_neighbours": [{"atoms": "Si2–O5", "group": "OH, which leaves", "length_ang": 1.635, "bond_order": 0.75, "charge": -0.92, "hydrogen_bonds_accepted": 0}, {"atoms": "Si2–O1", "group": "OH", "length_ang": 1.635, "bond_order": 0.75, "charge": -0.92, "hydrogen_bonds_accepted": 0, "angle_from_the_leaving_atom": 114}, {"atoms": "Si2–O3", "group": "OH", "length_ang": 1.635, "bond_order": 0.75, "charge": -0.92, "hydrogen_bonds_accepted": 0, "angle_from_the_leaving_atom": 101}, {"atoms": "Si2–O4", "group": "OH", "length_ang": 1.635, "bond_order": 0.75, "charge": -0.92, "hydrogen_bonds_accepted": 0, "angle_from_the_leaving_atom": 114}], "highest_filled_eV": -11.397, "lowest_empty_eV": 0.559}, "etchant_with_its_waters": {"molecules": "OH⁻ + 6 H₂O", "highest_filled_eV": -10.06}}, "mechanism": "associative: the centre takes a new group, and the bond breaks afterwards", "lowest_path_found": [{"point": "the reactants' complex", "molecules": "SiH₃O₄⁻ + 7 H₂O", "free_energy_at_25_C_kJ_per_mol": {"ωB97M-V": -11.4, "PBE0-D3(BJ)": -16.1, "r²SCAN-D4": -18.4, "LC-ωPBE-D3(BJ)": -5.4, "ωB97M-V in C-PCM": -17.4}, "energy_without_thermal_terms_by_ωB97M-V_kJ_per_mol": -97.1, "centre": "Si2", "centre's_charge": 1.88, "centre's_neighbours": [{"atoms": "Si2–O5", "group": "OH, which leaves", "length_ang": 1.649, "bond_order": 0.73, "charge": -0.95, "hydrogen_bonds_accepted": 0}, {"atoms": "Si2–O1", "group": "O", "length_ang": 1.595, "bond_order": 0.91, "charge": -1.04, "hydrogen_bonds_accepted": 3, "angle_from_the_leaving_atom": 114}, {"atoms": "Si2–O3", "group": "OH", "length_ang": 1.646, "bond_order": 0.74, "charge": -0.95, "hydrogen_bonds_accepted": 0, "angle_from_the_leaving_atom": 107}, {"atoms": "Si2–O4", "group": "OH", "length_ang": 1.675, "bond_order": 0.67, "charge": -0.9, "hydrogen_bonds_accepted": 1, "angle_from_the_leaving_atom": 104}]}, {"point": "saddle 1", "what": "Between the two ends of its descents, Si2–O11 forms and H13 moves from O11 to O1.", "unstable_mode_per_cm": "198i", "that_mode_mostly_changes": ["Si2–O11"], "free_energy_at_25_C_kJ_per_mol": {"ωB97M-V": 38.8, "PBE0-D3(BJ)": 42.0, "r²SCAN-D4": 36.8, "LC-ωPBE-D3(BJ)": 47.7, "ωB97M-V in C-PCM": 34.9}, "energy_without_thermal_terms_by_ωB97M-V_kJ_per_mol": -44.3, "centre": "Si2", "centre's_charge": 1.89, "centre's_neighbours": [{"atoms": "Si2–O5", "group": "OH, which leaves", "length_ang": 1.652, "bond_order": 0.73, "charge": -0.92, "hydrogen_bonds_accepted": 0}, {"atoms": "Si2–O1", "group": "OH", "length_ang": 1.666, "bond_order": 0.69, "charge": -0.89, "hydrogen_bonds_accepted": 1, "angle_from_the_leaving_atom": 118}, {"atoms": "Si2–O3", "group": "OH", "length_ang": 1.659, "bond_order": 0.7, "charge": -0.96, "hydrogen_bonds_accepted": 0, "angle_from_the_leaving_atom": 98}, {"atoms": "Si2–O4", "group": "OH", "length_ang": 1.667, "bond_order": 0.69, "charge": -0.88, "hydrogen_bonds_accepted": 1, "angle_from_the_leaving_atom": 117}, {"atoms": "Si2–O11", "group": "OH", "length_ang": 2.355, "bond_order": 0.22, "charge": -0.92, "hydrogen_bonds_accepted": 2, "angle_from_the_leaving_atom": 83}]}, {"point": "intermediate 1", "what": "an adduct", "molecules": "SiH₅O₅⁻ + 6 H₂O", "free_energy_at_25_C_kJ_per_mol": {"ωB97M-V": 9.7, "PBE0-D3(BJ)": 14.3, "r²SCAN-D4": 10.0, "LC-ωPBE-D3(BJ)": 16.0, "ωB97M-V in C-PCM": 7.0}, "energy_without_thermal_terms_by_ωB97M-V_kJ_per_mol": -81.2, "centre": "Si2", "centre's_charge": 1.86, "centre's_neighbours": [{"atoms": "Si2–O5", "group": "OH, which leaves", "length_ang": 1.78, "bond_order": 0.55, "charge": -0.91, "hydrogen_bonds_accepted": 1}, {"atoms": "Si2–O1", "group": "OH", "length_ang": 1.688, "bond_order": 0.69, "charge": -0.93, "hydrogen_bonds_accepted": 0, "angle_from_the_leaving_atom": 90}, {"atoms": "Si2–O3", "group": "OH", "length_ang": 1.779, "bond_order": 0.53, "charge": -0.86, "hydrogen_bonds_accepted": 2, "angle_from_the_leaving_atom": 176}, {"atoms": "Si2–O4", "group": "OH", "length_ang": 1.699, "bond_order": 0.65, "charge": -0.89, "hydrogen_bonds_accepted": 1, "angle_from_the_leaving_atom": 88}, {"atoms": "Si2–O7", "group": "OH", "length_ang": 1.7, "bond_order": 0.66, "charge": -0.89, "hydrogen_bonds_accepted": 1, "angle_from_the_leaving_atom": 92}]}, {"point": "saddle 2", "what": "Between the two ends of its descents, Si2–O5 breaks and H14 moves from O3 to O5.", "unstable_mode_per_cm": "186i", "that_mode_mostly_changes": ["Si2–O5"], "free_energy_at_25_C_kJ_per_mol": {"ωB97M-V": 44.8, "PBE0-D3(BJ)": 46.3, "r²SCAN-D4": 40.1, "LC-ωPBE-D3(BJ)": 53.9, "ωB97M-V in C-PCM": 36.4}, "energy_without_thermal_terms_by_ωB97M-V_kJ_per_mol": -44.4, "centre": "Si2", "centre's_charge": 1.89, "centre's_neighbours": [{"atoms": "Si2–O5", "group": "OH, which leaves", "length_ang": 2.38, "bond_order": 0.22, "charge": -0.92, "hydrogen_bonds_accepted": 2}, {"atoms": "Si2–O1", "group": "OH", "length_ang": 1.681, "bond_order": 0.66, "charge": -0.9, "hydrogen_bonds_accepted": 1, "angle_from_the_leaving_atom": 174}, {"atoms": "Si2–O3", "group": "OH", "length_ang": 1.658, "bond_order": 0.71, "charge": -0.88, "hydrogen_bonds_accepted": 1, "angle_from_the_leaving_atom": 79}, {"atoms": "Si2–O4", "group": "OH", "length_ang": 1.652, "bond_order": 0.74, "charge": -0.91, "hydrogen_bonds_accepted": 0, "angle_from_the_leaving_atom": 83}, {"atoms": "Si2–O7", "group": "OH", "length_ang": 1.65, "bond_order": 0.72, "charge": -0.9, "hydrogen_bonds_accepted": 1, "angle_from_the_leaving_atom": 82}]}, {"point": "the products' complex", "molecules": "SiH₃O₄⁻ + 7 H₂O", "free_energy_at_25_C_kJ_per_mol": {"ωB97M-V": -12.2, "PBE0-D3(BJ)": -16.4, "r²SCAN-D4": -18.8, "LC-ωPBE-D3(BJ)": -6.1, "ωB97M-V in C-PCM": -17.7}, "energy_without_thermal_terms_by_ωB97M-V_kJ_per_mol": -97.2, "centre": "Si2", "centre's_charge": 1.88, "centre's_neighbours": [{"atoms": "Si2–O5", "group": "OH₂, which leaves", "length_ang": 3.621, "bond_order": 0, "charge": -0.81, "hydrogen_bonds_accepted": 1}, {"atoms": "Si2–O1", "group": "OH", "length_ang": 1.645, "bond_order": 0.74, "charge": -0.95, "hydrogen_bonds_accepted": 0}, {"atoms": "Si2–O3", "group": "OH", "length_ang": 1.65, "bond_order": 0.72, "charge": -0.95, "hydrogen_bonds_accepted": 0}, {"atoms": "Si2–O4", "group": "O", "length_ang": 1.595, "bond_order": 0.91, "charge": -1.04, "hydrogen_bonds_accepted": 3}, {"atoms": "Si2–O7", "group": "OH", "length_ang": 1.675, "bond_order": 0.67, "charge": -0.9, "hydrogen_bonds_accepted": 1}]}], "barrier": {"at_25_C_kJ_per_mol": {"ωB97M-V": 56.2, "PBE0-D3(BJ)": 62.3, "r²SCAN-D4": 58.5, "LC-ωPBE-D3(BJ)": 59.4, "ωB97M-V in C-PCM": 53.9}, "range_over_the_methods_kJ_per_mol": 8.4, "that_range_as_percent_of_ωB97M-V's_barrier": 15, "by_ωB97M-V_it_runs": "from the reactants' complex to saddle 2", "its_parts_by_ωB97M-V_kJ_per_mol": {"energy_in_a_vacuum": 30.0, "the_continuum": 22.7, "zero_point_energy": -0.7, "thermal_enthalpy": -2.8, "minus_T_times_entropy": 7.1}, "the_same_rise_by_the_structures'_B3LYP-D4_kJ_per_mol": 71.3}, "rates": [{"celsius": 25, "barrier_by_ωB97M-V_kJ_per_mol": 56.2, "log10_of_the_rate_per_second_with_1_mol_per_L_of_etchant": {"ωB97M-V": 2.9, "PBE0-D3(BJ)": 1.9, "r²SCAN-D4": 2.5, "LC-ωPBE-D3(BJ)": 2.4, "ωB97M-V in C-PCM": 3.4}, "log10_of_the_dilute_rate_constant_from_the_separate_reactants_by_ωB97M-V_L_per_mol_s": 4.9}, {"celsius": 80, "barrier_by_ωB97M-V_kJ_per_mol": 58.0, "log10_of_the_rate_per_second_with_1_mol_per_L_of_etchant": {"ωB97M-V": 4.3, "PBE0-D3(BJ)": 3.5, "r²SCAN-D4": 4.1, "LC-ωPBE-D3(BJ)": 2.9, "ωB97M-V in C-PCM": 4.7}}], "starts_in_the_search": 9445, "series": ["Si–OH, with OH or OSiH₃ on the centre, in which what changes is the number of OSiH₃ groups on the centre", "Si–OH, with OH or F on the centre, in which what changes is the number of F groups on the centre", "Si(OH)₃ bound to a precursor's leftover group, in which what changes is the group that leaves", "Si–OH, with OH or CH₃ on the centre, in which what changes is the number of CH₃ groups on the centre", "Si(OH)₃–OH with each etchant"], "structures_ang": {"the separate cluster": ["O -0.570 -1.533 0.011", "Si 0.000 -0.001 0.001", "O -1.111 1.107 -0.460", "O 1.263 -0.134 -1.029", "O 0.416 0.558 1.480", "H -1.345 -1.737 0.555", "H -1.536 1.007 -1.324", "H 1.793 0.654 -1.218", "H 1.091 0.079 1.984"], "the reactants' complex": ["O 0.615 -0.021 -0.491", "Si -0.485 0.964 -1.096", "O -0.148 1.494 -2.617", "O -1.987 0.231 -1.194", "O -0.763 2.308 -0.182", "O 0.786 -0.222 2.183", "O 3.136 0.162 -1.155", "O -1.107 -2.369 1.987", "O -1.301 1.594 2.423", "O 0.013 -2.582 -0.470", "O -2.991 -0.388 1.384", "O 2.507 1.877 -3.165", "H 0.763 -0.123 1.188", "H 0.802 1.669 -2.836", "H -2.022 -0.609 -1.676", "H -0.951 2.143 0.776", "H 0.238 -1.016 2.338", "H 3.604 0.559 -0.406", "H 2.172 0.092 -0.861", "H -0.712 -2.582 1.100", "H -1.292 -3.221 2.411", "H -2.008 0.957 2.166", "H -0.503 1.015 2.485", "H 0.279 -1.610 -0.519", "H 0.845 -3.076 -0.494", "H -2.409 -1.142 1.633", "H -2.730 -0.184 0.460", "H 2.858 1.304 -2.434", "H 2.792 2.776 -2.940"], "saddle 1": ["O 0.620 0.571 -1.760", "Si 1.451 0.764 -0.329", "O 1.322 2.407 -0.131", "O 0.698 0.234 1.060", "O 3.100 0.670 -0.376", "O -1.694 1.179 1.934", "O 2.733 -2.663 1.551", "O -2.024 1.450 -1.926", "O -1.332 3.255 0.082", "O -2.775 -0.492 -0.082", "O 1.616 -1.573 -0.567", "O -0.862 -2.425 -0.572", "H 0.566 -0.365 -2.013", "H 0.407 2.765 -0.060", "H 0.667 -0.731 1.145", "H -0.782 0.850 1.738", "H -1.794 1.137 2.897", "H 3.411 -0.246 -0.434", "H 2.310 -3.527 1.660", "H -2.393 0.757 -1.325", "H -1.078 1.192 -1.990", "H -1.661 2.722 -0.681", "H -1.549 2.690 0.854", "H -2.075 -1.178 -0.213", "H -2.491 0.015 0.708", "H 2.309 -2.270 0.722", "H 2.091 -1.878 -1.354", "H 0.112 -2.134 -0.578", "H -0.901 -3.176 0.038"], "intermediate 1": ["O 1.157 -2.150 1.988", "Si 0.766 -0.934 0.883", "O -0.586 -1.853 0.180", "O 1.512 -0.920 -0.644", "O 2.109 0.066 1.485", "O -2.651 -2.456 1.846", "O -0.391 0.214 1.361", "O -2.277 -0.620 -1.622", "O 2.162 2.494 0.303", "O -1.975 1.819 -0.257", "O 0.182 0.022 -2.853", "O 0.263 2.594 -1.742", "H 0.525 -2.883 1.992", "H -0.299 -2.631 -0.319", "H 2.385 -0.501 -0.628", "H 2.182 0.099 2.449", "H -2.833 -1.632 2.321", "H -1.711 -1.096 -0.966", "H 0.009 0.940 1.860", "H -1.897 -2.231 1.242", "H -2.349 0.279 -1.232", "H 2.183 1.611 0.763", "H 3.065 2.632 -0.019", "H -1.249 2.204 -0.803", "H -1.486 1.236 0.367", "H 0.701 -0.365 -2.106", "H -0.743 -0.200 -2.605", "H 0.288 1.721 -2.200", "H 0.959 2.536 -1.046"], "saddle 2": ["O -1.396 -2.302 -0.009", "Si -0.149 -1.467 0.748", "O 0.818 -1.386 -0.595", "O 0.247 -2.536 1.945", "O 1.724 -0.262 1.589", "O 0.444 1.229 3.221", "O -0.952 -0.113 1.245", "O -2.684 -0.776 -2.031", "O 2.135 1.808 0.028", "O -2.106 1.585 -0.633", "O -0.075 -0.543 -3.083", "O 0.270 2.042 -2.001", "H -2.119 -2.582 0.570", "H 1.628 -0.893 -0.379", "H 0.938 -2.209 2.540", "H 2.509 -0.777 1.826", "H 0.642 2.152 3.004", "H -2.304 -1.383 -1.358", "H -0.534 0.452 1.937", "H 1.108 0.676 2.681", "H -2.606 0.107 -1.600", "H 2.033 1.002 0.634", "H 3.038 1.754 -0.317", "H -1.293 1.846 -1.128", "H -1.754 1.022 0.092", "H 0.310 -0.923 -2.262", "H -1.041 -0.616 -2.910", "H 0.217 1.171 -2.457", "H 0.952 1.923 -1.295"], "the products' complex": ["O 0.671 -1.880 2.185", "Si 0.295 -1.229 0.721", "O -1.021 -2.058 0.169", "O 0.115 0.355 0.735", "O 2.178 1.716 -0.222", "O -1.907 -0.979 -2.212", "O 1.521 -1.705 -0.316", "O -0.432 -0.618 4.349", "O -0.671 1.646 2.866", "O -1.262 1.460 -1.281", "O 0.789 -1.223 -3.007", "O 1.150 1.570 -2.811", "H 0.266 -1.461 2.985", "H -1.417 -1.740 -0.676", "H 1.405 1.226 0.191", "H 2.147 2.607 0.157", "H -1.814 -0.024 -1.939", "H -1.307 -0.974 4.564", "H 2.378 -1.270 -0.194", "H -2.790 -1.075 -2.597", "H -0.608 0.250 3.899", "H -1.579 1.944 2.706", "H -0.394 1.167 2.020", "H -0.789 1.068 -0.491", "H -0.526 1.647 -1.904", "H 1.112 -1.457 -2.110", "H -0.187 -1.222 -2.904", "H 1.080 0.597 -2.944", "H 1.599 1.664 -1.938"]}, "run_times": ["search by a learned potential (OrbMol-v2) plus a model of solvation (29 atoms): 568 s on 32 vCPUs (AMD EPYC).", "convergence of saddles, with the descents to their ends, by B3LYP-D4 in C-PCM water, in PySCF, 2 runs (29 atoms): 705 to 712 s each on 8 vCPUs (AMD EPYC, Intel Xeon).", "relaxation of the lowest candidates by B3LYP-D4 in C-PCM water, in PySCF, 3 runs (29 atoms): 366 to 478 s each on 8 vCPUs (AMD EPYC, Intel Xeon).", "vibrations by B3LYP-D4 in C-PCM water, in PySCF, 6 runs (20 to 29 atoms): 323 to 1,169 s each on 16 vCPUs (AMD EPYC, Intel Xeon).", "search by a learned potential (OrbMol-v2) plus a model of solvation, 2 runs (3 to 9 atoms): 10 to 208 s each on 4 vCPUs (AMD EPYC).", "relaxation of the lowest candidates by B3LYP-D4 in C-PCM water, in PySCF, 3 runs (3 to 20 atoms): 17 to 267 s each on 4 vCPUs (AMD EPYC).", "vibrations by B3LYP-D4 in C-PCM water, in PySCF, 2 runs (3 to 9 atoms): 7 to 62 s each on 4 vCPUs (AMD EPYC).", "search by a learned potential (OrbMol-v2) plus a model of solvation (20 atoms): 803 s on 16 vCPUs (AMD EPYC).", "def2-TZVPD single points in PySCF, in four functionals in SMD water, and in ωB97M-V also in C-PCM and a vacuum, 8 runs (3 to 29 atoms): 18 to 1,266 s each on 4 vCPUs (AMD EPYC, Intel Xeon)."]}